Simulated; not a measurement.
{"formula": "Ti3Nb3Si4", "space_group": "Amm2", "property": "orbital make-up of the electronic states", "method": {"name": "r²SCAN, with Löwdin's projections of the states", "program": "our DFT code", "known_error": "In our tests on 61 crystals, our DFT code and VASP agreed within 0.05 eV on a centre and 1 point on a share nine times in ten, but another choice of orbitals often changes a share by 10 to 60% of itself, and typically moves a centre by 0.1 eV, or by 0.3 for an early metal's d and 0.7 for a metal's p."}, "notes": ["Our DFT code projects the states on free atoms' orbitals, made orthogonal by Löwdin's method, and our own script averages over energy, so counts and shares are approximate.", "A shell's centre is the mean energy of the middle 80% of its filled states, over all its element's atoms, and its marks are the means around their 10% and 90% points. Its count includes its share of the bonds, so a formally empty shell has one too.", "Energies are from the Fermi level, and states are counted down to −17 eV. A shell may have gaps between its marks, so its centre is a mean and needn't be a level. Weight in a distant band can pull a mark far out, and the centre too.", "Densities of states are of both spins, and are converged to about 5%, except beside narrow peaks and in dips. Those at the Fermi level are averaged over about 0.1 eV, so beside a steep edge they take in its tail.", "The rest of the states lies in shells that aren't named, such as most elements' outer s, or in no orbital, as between the atoms. Most metals' empty p shells aren't projected on, so their neighbours' counts and shares take in part of that weight."], "values": {"filled_shells": {"Ti 3d": {"electrons_per_atom": 2.9, "centre_eV": -1.63, "lower_mark_eV": -4.6, "upper_mark_eV": -0.4}, "Nb 4d": {"electrons_per_atom": 4.5, "centre_eV": -2.43, "lower_mark_eV": -6.1, "upper_mark_eV": -0.6}, "Si 3p": {"electrons_per_atom": 2.9, "centre_eV": -3.66, "lower_mark_eV": -6.6, "upper_mark_eV": -1.8}}, "states_at_the_fermi_level_per_eV_per_atom": 0.31, "mean_states_per_eV_per_atom_in_ranges_from_the_fermi_level": {"−1.5 to 0 eV": 0.69, "−0.3 to 0 eV": 0.38, "0 to 0.3 eV": 0.26, "0 to 1.5 eV": 0.56}, "shares_at_the_fermi_level_percent": {"Ti 3d": 48, "Nb 4d": 37, "Si 3p": 10, "the rest": 6}, "states_at_the_fermi_level_per_eV_per_atom_of_its_element": {"Ti 3d": 0.5, "Nb 4d": 0.39, "Si 3p": 0.076}}, "structure": {"cell": {"a": 3.473, "b": 9.448, "c": 9.406}, "sites": [["Ti", "2a", 0, 0, 0], ["Ti", "4e", 0.5, 0.2499, 0.4203], ["Nb", "2a", 0, 0, 0.3428], ["Nb", "4d", 0, 0.1717, 0.6707], ["Si", "2b", 0.5, 0, 0.5448], ["Si", "2b", 0.5, 0, 0.8015], ["Si", "4e", 0.5, 0.1258, 0.1681]], "relaxed_in": "r²SCAN", "starting_structure": "a guess, made by putting other elements into another crystal's structure, and relaxing or resizing it with learned potentials"}, "ground_state": {"method": "r²SCAN", "program": "our DFT code", "energy_above_hull_meV_per_atom": 0, "magnetic_order": "none"}, "notes_on_the_results": {"notes": ["Within 1.5 eV of the Fermi level the density of states, per eV and atom and averaged over about 0.1 eV, is highest (1.10) at −0.70 eV. It stays above half of that from −1.98 to −0.38 eV, which reaches beyond those 1.5 eV. Within 1.5 eV of the Fermi level it is lowest (0.24) at +0.25 eV."]}, "run_times": {"this_property": ["Our DFT code, r²SCAN single point with density of states (10 atoms, 360 k-points, 1,900-point k-mesh for the density of states): 36 s on 16 vCPUs (AMD EPYC)."]}}